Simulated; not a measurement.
{"series": "Competing phases: perovskite SrTiO₃ with n times 1 La for Sr and 1 Sc for Ti, with its cations in a quasi-random order, stress-free", "what_changes": "the share", "about": "These values are gathered from the members' own records, and the series may have further members that aren't given here. A pair of members is compared in the methods that have both. The methods disagree on it if two put it in opposite orders, each by more than any stated margin, and it's otherwise too close to tell if one is within that margin. Signs are counted likewise. A percentage is null where the mean size is within the margin. Agreement between methods doesn't show that they're right.", "quantities": [{"quantity": "its energy over the compounds into which it could split, in meV per formula unit", "methods_and_checks": ["DFT in VASP at 0 K, in small ordered cells, from structures that the learned potential PET-MAD proposed. Each functional has its own relaxations, but for HSE06, which is on the r²SCAN+rVV10 structures. For such cells it has no check against measurements. A doped cell is one arrangement in one shape of cell, either of which can decide the sign of a change."], "members": [{"member": "n = 1 in 8 formula units, Sr₇LaTi₇ScO₂₄", "r²SCAN+rVV10": 25.8, "PBEsol": 23.4, "LDA": 26.1, "HSE06": 25.5}, {"member": "n = 2 in 8 formula units, Sr₆La₂Ti₆Sc₂O₂₄", "note": "As the cell repeats, its added La and Sc atoms form endless rows of sites under 4 Å apart.", "r²SCAN+rVV10": 59.1, "PBEsol": 52.1, "LDA": 56.2, "HSE06": 58.4}, {"member": "n = 4 in 8 formula units, Sr₄La₄Ti₄Sc₄O₂₄", "note": "As the cell repeats, its added La and Sc atoms form an endless network of sites under 4 Å apart.", "r²SCAN+rVV10": 67.5, "PBEsol": 60.3, "LDA": 63.1, "HSE06": 67.4}], "agreement": {"margin": 1.5, "all methods": {"on_each_member's_sign": {"agree": 3, "disagree": 0}, "on_each_pair's_order": {"agree": 3, "disagree": 0}}, "PBEsol against r²SCAN+rVV10": {"on_each_member's_sign": {"agree": 3, "disagree": 0}, "on_each_pair's_order": {"agree": 3, "disagree": 0}, "mean_difference": -5.53, "mean_absolute_difference_as_percent_of_the_mean_size": 10.9, "mean_absolute_difference_in_changes_between_members_as_percent_of_their_mean_size": 11.5}, "LDA against r²SCAN+rVV10": {"on_each_member's_sign": {"agree": 3, "disagree": 0}, "on_each_pair's_order": {"agree": 3, "disagree": 0}, "mean_difference": -2.33, "mean_absolute_difference_as_percent_of_the_mean_size": 5.0, "mean_absolute_difference_in_changes_between_members_as_percent_of_their_mean_size": 11.3}, "HSE06 against r²SCAN+rVV10": {"on_each_member's_sign": {"agree": 3, "disagree": 0}, "on_each_pair's_order": {"agree": 3, "disagree": 0}, "mean_difference": -0.367, "mean_absolute_difference_as_percent_of_the_mean_size": 0.7, "mean_absolute_difference_in_changes_between_members_as_percent_of_their_mean_size": 1.4}}}]}